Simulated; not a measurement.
{"material": "P6₃/mmc Sr(0001) on R3m ZrCl₂(0001)", "family": "metals on semiconductors and insulators", "design": {"substrate": "ZrCl2", "film": "Sr", "fit": 1}, "method": "One abrupt interface between two stoichiometric slabs in vacuum, at 0 K, with the film strained to the substrate. Indices are on the axes of each space group's standard setting. Each crystal was relaxed beforehand in r²SCAN+rVV10 in VASP. The learned potential PET-MAD ranked its faces and endings, and with D3 chose the arrangement, and but for magnetic metals and some other magnets set the film's thinning and inner displacements and each slab's far face, which DFT holds as they are. r²SCAN+rVV10 in our DFT code (PAW, 480 eV, dipole correction) relaxed up to 6 Å on each side of the interface, and the same atoms of each slab alone, for up to three pairs of endings. The values are those of the pair with the highest work of separation less the cost of its two cuts, which is the potential's less what the bare slabs gain in DFT. Band edges are those of the unstrained bulk crystals in HSE06, plus any spin–orbit shift from r²SCAN in VASP, lined up by the atoms' potentials in each slab's middle, and followed to the interface along any field there.", "check_against_measurements": {"summary": "The barriers were compared with published measurements on 249 pairs, whatever face was measured and with a pair's two barriers related by its measured gap, and were 0.45 eV off for electrons and 0.53 for holes (root mean square), with the largest misses on wide gaps. Their differences between two substrates under one metal beat predicting none, though for electrons only narrowly without the gaps of over 5 eV, but those between two metals on one substrate didn't: they were 0.44 eV off against 0.38, though 70% of those measured at 0.2 eV or more had the right sign. The works were compared with those of 62 pairs, mostly from liquid drops on ceramics or glass and then raised by 28% (the median by which the solid metals' calculated surface energies exceed their liquids' measured surface tensions), and were 0.76 J/m² too high on average, most of all on nitrides, SiC and diamond, and their differences were worse than predicting none (1.04 against 0.54 J/m²). The dipole is unchecked. Where two metals' barriers were calculated to differ by 0.65 eV or more, the measured difference was typically a third of that, so a ranking of metals is the calculation's, and may not hold in real contacts. The 25 electron barriers that were calculated at 0.6 eV or less, with 1.5 eV or more for holes, were 0.5 eV too low on average. About a fifth of the library was added after this comparison: most of its magnets, ordered alloys and semimetals, every crystal of over 24 atoms, and those with Pr, Nd or a noble gas. Eleven electron barriers with those metals, seven of them Cr's, were then 0.77 eV off, or 0.43 without Cr on BN, which was 2.2 eV too low. Three more were stopped unfinished.", "properties": {"electron barrier": {"bar": "missed, with an error in a change of substrate of 0.63 eV, against a bar of 0.40 and 1.31 for predicting no change", "least_change_taken_as_resolved": "0.65 eV"}, "hole barrier": {"bar": "missed, with an error in a change of substrate of 0.80 eV, against a bar of 0.40 and 1.71 for predicting no change", "least_change_taken_as_resolved": "0.8 eV"}}, "failed": {"a barrier's change between two metals on one substrate": "an error of 0.44 eV, against a bar of 0.40 and 0.38 for predicting no change", "work of separation": "an error in a change of 1.04 J/m², against a bar of 0.45 and 0.54 for predicting no change"}}, "known_limit": "Against measurements of liquid metals on crystals with a gap, this method's works of separation did worse than predicting no change. They are those of ideal, clean faces, and can be many times the measured ones, above all on diamond, SiC and nitrides. Our DFT code often warns that a k-mesh, which is shifted off Γ, lacks the crystal's symmetry. For 107 bulk crystals with that warning, the HSE06 gaps were within 0.1 eV of VASP's. Its effect on the slabs is untested.", "warnings": ["Nothing tests how far the two crystals would react in time, or whether this interface could be grown. Other faces, endings or oxygen contents can give very different values."], "substrate": {"formula": "ZrCl2", "space_group": "R3m", "lattice_lengths_A": [3.389, 3.389, 19.423], "face": "(0001)", "cells_in_the_ending": 1, "outer_planes_before_relaxing": "Cl, Zr at 1.7 Å", "on_the_relaxed_bare_face": "each element's outermost atom lies at a depth of 0.0 Å for Cl and 1.7 Å for Zr", "hse06_gap_eV": 1.37, "r2scan_rvv10_gap_without_spin_orbit_coupling_eV": 1.02, "spin_orbit_coupling_included": true, "bare_ionisation_energy_eV": 4.35, "bare_electron_affinity_eV": 2.99}, "film": {"formula": "Sr", "space_group": "P6_3/mmc", "lattice_lengths_A": [4.275, 4.275, 7.102], "face": "(0001)", "cells_in_the_ending": 1, "outer_planes_before_relaxing": "Sr, Sr at 3.6 Å", "note": "The lattice lengths are the unstrained crystal's, and the bare levels the strained film's.", "bare_work_function_eV": 2.61}, "fit": "4 cells of Sr(0001) on 7 of ZrCl₂(0001), with [2-1-10] along [41-50], in 69.6 Å² and 100 atoms; the film is strained by +4.9% and +4.9% in the plane and −1.9% along its normal", "values": {"electron_barrier_eV": 0.51, "hole_barrier_eV": 0.86, "work_of_separation_J_per_m2": 0.39, "shortest_distance_across_A": 3.02, "interface_dipole_eV": -0.88}, "standard_errors": {}, "definitions": {"electron_barrier_eV": "The substrate's conduction edge less the Fermi level.", "hole_barrier_eV": "The Fermi level less the substrate's valence edge.", "work_of_separation_J_per_m2": "The energy to part the interface into two relaxed slabs, with the film still strained.", "shortest_distance_across_A": "The shortest distance between an atom of the substrate and one of the film.", "interface_dipole_eV": "How far joining raises the film's levels against the substrate's, from where a common vacuum level puts them."}, "search": ["the learned potential PET-MAD, with D3's dispersion, relaxed 32 placings, and has a work of separation of 0.51 J/m² for this one", "ZrCl₂ ends, before relaxing and in one cell of its face, in Cl, Zr at 1.7 Å", "Sr ends, before relaxing and in one cell of its face, in Sr, Sr at 3.6 Å"], "other_endings": [], "bonding": "shortest distance across 3.02 Å (Sr–Cl, the film's atom first); contacts within 1.17 times their covalent radii and 0.7 Å of both atoms' shortest: Sr–Cl 10.1 per nm² at 3.02–3.21 Å", "structure": {"cell_A": [[-1.694, 8.805, 0.0], [-6.778, -5.87, 0.0], [0.0, 0.0, 50.4]], "symbols": "Cl Zr Cl Cl Zr Cl Cl Zr Cl Cl Zr Cl Cl Zr Cl Cl Zr Cl Cl Zr Cl Cl Zr Cl Cl Zr Cl Cl Zr Cl Cl Zr Cl Cl Zr Cl Cl Zr Cl Cl Zr Cl Cl Zr Cl Cl Zr Cl Cl Zr Cl Cl Zr Cl Cl Zr Cl Cl Zr Cl Cl Zr Cl Cl Zr Cl Cl Zr Cl Cl Zr Cl Cl Zr Cl Cl Zr Cl Cl Zr Cl Cl Zr Cl Sr Sr Sr Sr Sr Sr Sr Sr Sr Sr Sr Sr Sr Sr Sr Sr", "substrate_atoms": 84, "positions_from_the_learned_potential_A": [[-3.39, -1.96, 7.31], [-3.39, 0.0, 9.03], [-3.39, -1.96, 10.74], [-3.39, -0.0, 13.77], [-5.08, -0.98, 15.48], [-5.08, -2.93, 17.19], [-5.08, -0.98, 20.24], [-3.39, -1.96, 21.95], [-5.08, -0.98, 23.67], [-3.39, -1.95, 26.68], [-3.39, 0.01, 28.41], [-3.4, -1.94, 30.21], [-5.08, 0.98, 7.31], [-5.08, 2.93, 9.03], [-5.08, 0.98, 10.74], [-5.08, 2.93, 13.77], [-6.78, 1.96, 15.48], [-6.78, 0.0, 17.19], [-6.78, 1.96, 20.24], [-5.08, 0.98, 21.95], [-6.78, 1.96, 23.67], [-5.08, 0.99, 26.68], [-5.08, 2.95, 28.4], [-5.08, 0.99, 30.21], [-1.69, 0.98, 7.31], [-1.7, 2.93, 9.03], [-1.69, 0.98, 10.74], [-1.69, 2.93, 13.77], [-3.39, 1.96, 15.48], [-3.39, 0.0, 17.19], [-3.39, 1.96, 20.24], [-1.69, 0.98, 21.95], [-3.39, 1.96, 23.67], [-1.7, 0.99, 26.68], [-1.7, 2.95, 28.41], [-1.7, 0.98, 30.21], [-3.39, 3.91, 7.31], [-3.39, 5.87, 9.03], [-3.39, 3.91, 10.74], [-3.39, 5.87, 13.77], [-5.08, 4.89, 15.48], [-5.08, 2.93, 17.19], [-5.08, 4.89, 20.24], [-3.39, 3.91, 21.95], [-5.08, 4.89, 23.67], [-3.39, 3.93, 26.68], [-3.39, 5.88, 28.41], [-3.39, 3.93, 30.21], [-6.78, 3.91, 7.31], [-5.08, -2.93, 9.03], [-6.78, 3.91, 10.74], [-5.08, -2.93, 13.77], [-6.78, -3.91, 15.48], [-8.47, 2.93, 17.19], [-6.78, -3.91, 20.24], [-6.78, 3.91, 21.95], [-6.78, -3.91, 23.67], [-6.78, 3.93, 26.68], [-5.09, -2.92, 28.4], [-6.78, 3.92, 30.15], [-6.78, -1.96, 7.31], [-6.78, 0.0, 9.03], [-6.78, -1.96, 10.74], [-6.78, -0.0, 13.77], [-1.69, 4.89, 15.48], [-1.69, 2.93, 17.19], [-1.69, 4.89, 20.24], [-6.78, -1.96, 21.95], [-1.69, 4.89, 23.67], [-6.78, -1.95, 26.68], [-6.78, 0.01, 28.41], [-6.78, -1.95, 30.21], [-1.69, 6.85, 7.31], [-0.0, 0.0, 9.03], [-1.69, 6.85, 10.74], [-1.69, 8.8, 13.77], [-1.69, -0.98, 15.48], [-3.39, 5.87, 17.19], [-1.69, -0.98, 20.24], [-1.69, 6.85, 21.95], [-1.69, -0.98, 23.67], [-1.7, 6.85, 26.68], [-0.01, 0.01, 28.4], [-1.69, 6.86, 30.21], [-7.63, 1.53, 43.09], [-5.94, -0.42, 39.7], [-7.63, 1.49, 36.26], [-5.94, -0.44, 32.83], [-6.78, -2.87, 43.09], [-6.78, 3.98, 39.7], [-6.79, -2.87, 36.26], [-6.77, 3.96, 33.09], [-4.24, 4.47, 43.09], [-2.55, 2.51, 39.7], [-4.2, 4.45, 36.26], [-2.52, 2.49, 32.83], [-3.39, 0.06, 43.09], [-3.39, 6.91, 39.7], [-3.39, 0.05, 36.2], [-3.39, 6.88, 32.83]], "relaxed_positions_A": [[-3.39, -1.96, 7.31], [-3.39, 0.0, 9.03], [-3.39, -1.96, 10.74], [-3.39, 0.0, 13.77], [-5.08, -0.98, 15.48], [-5.08, -2.93, 17.19], [-5.08, -0.98, 20.24], [-3.39, -1.96, 21.95], [-5.08, -0.98, 23.67], [-3.39, -1.94, 26.68], [-3.39, 0.01, 28.4], [-3.4, -1.94, 30.2], [-5.08, 0.98, 7.31], [-5.08, 2.93, 9.03], [-5.08, 0.98, 10.74], [-5.08, 2.93, 13.77], [-6.78, 1.96, 15.48], [-6.78, 0.0, 17.19], [-6.78, 1.96, 20.24], [-5.08, 0.98, 21.95], [-6.78, 1.96, 23.67], [-5.08, 0.98, 26.67], [-5.07, 2.94, 28.39], [-5.08, 0.99, 30.2], [-1.69, 0.98, 7.31], [-1.7, 2.93, 9.03], [-1.69, 0.98, 10.74], [-1.69, 2.93, 13.77], [-3.39, 1.96, 15.48], [-3.39, 0.0, 17.19], [-3.39, 1.96, 20.24], [-1.69, 0.98, 21.95], [-3.39, 1.96, 23.67], [-1.7, 0.99, 26.68], [-1.7, 2.95, 28.4], [-1.7, 0.98, 30.2], [-3.39, 3.91, 7.31], [-3.39, 5.87, 9.03], [-3.39, 3.91, 10.74], [-3.39, 5.87, 13.77], [-5.08, 4.89, 15.48], [-5.08, 2.93, 17.19], [-5.08, 4.89, 20.24], [-3.39, 3.91, 21.95], [-5.08, 4.89, 23.67], [-3.38, 3.93, 26.68], [-3.39, 5.89, 28.4], [-3.4, 3.93, 30.2], [-6.78, 3.91, 7.31], [-5.08, -2.93, 9.03], [-6.78, 3.91, 10.74], [-5.08, -2.93, 13.77], [-6.78, -3.91, 15.48], [-8.47, 2.93, 17.19], [-6.78, -3.91, 20.24], [-6.78, 3.91, 21.95], [-6.78, -3.91, 23.67], [-6.78, 3.92, 26.69], [-5.08, -2.91, 28.4], [-6.78, 3.92, 30.15], [-6.78, -1.96, 7.31], [-6.78, 0.0, 9.03], [-6.78, -1.96, 10.74], [-6.78, 0.0, 13.77], [-1.69, 4.89, 15.48], [-1.69, 2.93, 17.19], [-1.69, 4.89, 20.24], [-6.78, -1.96, 21.95], [-1.69, 4.89, 23.67], [-6.78, -1.94, 26.68], [-6.78, 0.01, 28.4], [-6.78, -1.96, 30.21], [-1.69, 6.85, 7.31], [-0.0, 0.0, 9.03], [-1.69, 6.85, 10.74], [-1.69, 8.8, 13.77], [-1.69, -0.98, 15.48], [-3.39, 5.87, 17.19], [-1.69, -0.98, 20.24], [-1.69, 6.85, 21.95], [-1.69, -0.98, 23.67], [-1.69, 6.85, 26.68], [-0.01, 0.0, 28.4], [-1.69, 6.86, 30.2], [-7.63, 1.49, 43.11], [-5.94, -0.47, 39.72], [-7.64, 1.49, 36.3], [-5.96, -0.43, 32.9], [-6.79, -2.92, 43.11], [-6.79, 3.93, 39.72], [-6.79, -2.86, 36.3], [-6.77, 3.96, 33.17], [-4.24, 4.42, 43.11], [-2.55, 2.47, 39.72], [-4.2, 4.45, 36.3], [-2.52, 2.5, 32.9], [-3.4, 0.02, 43.11], [-3.4, 6.87, 39.72], [-3.39, 0.05, 36.23], [-3.39, 6.88, 32.9]], "largest_force_eV_per_A": 0.026}, "run_times": ["structure search with the learned potential PET-MAD and D3 (100 atoms): 101 s on 16 vCPUs (AMD EPYC).", "r²SCAN+rVV10 potentials and edges of a bulk crystal in our DFT code (3 atoms): 5 s on 16 vCPUs (AMD EPYC).", "HSE06 band edges of a bulk crystal in our DFT code (3 atoms): 15 s on 16 vCPUs (Intel Xeon).", "r²SCAN+rVV10 relaxation of a slab in our DFT code, 3 runs (16 to 100 atoms): 14 to 97 s each on 16 vCPUs (Intel Xeon).", "r²SCAN+rVV10 single point of a slab in our DFT code, 2 runs (84 to 100 atoms): 78 to 165 s each on 16 vCPUs (Intel Xeon).", "r²SCAN+rVV10 single point of a slab in our DFT code (16 atoms): 31 s on 16 vCPUs (Intel Xeon)."]}